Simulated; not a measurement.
{"material": "P-4m2 InGaSb₂(100) [zincblende (110)] on F-43m GaP(110)", "family": "junctions of semiconductors and insulators", "design": {"substrate": "GaP", "film": "InGaSb2", "fit": 1}, "method": "One abrupt interface between two stoichiometric slabs in vacuum, at 0 K, with the film strained to the substrate. Indices are on the axes of each space group's standard setting. Each crystal was relaxed beforehand in r²SCAN+rVV10 in VASP. The learned potential PET-MAD ranked its faces and endings, and with D3 chose the arrangement, and but for magnetic metals and some other magnets set the film's thinning and inner displacements and each slab's far face, which DFT holds as they are. r²SCAN+rVV10 in our DFT code (PAW, 480 eV, dipole correction) relaxed up to 6 Å on each side of the interface, and the same atoms of each slab alone, for up to three pairs of endings. The values are those of the pair with the highest work of separation less the cost of its two cuts, which is the potential's less what the bare slabs gain in DFT. Band edges are those of the unstrained bulk crystals in HSE06, plus any spin–orbit shift from r²SCAN in VASP, lined up by the atoms' potentials in each slab's middle, and followed to the interface along any field there.", "check_against_measurements": {"summary": "The valence offsets were compared with published measurements on 103 pairs, whatever face was measured, and the conduction offsets on 40, many of them derived from measured gaps. They were 0.91 and 0.93 eV off (root mean square). Half of the valence offsets were within 0.38 eV, but 19 missed by over 1 eV, and the worst by 3.9 eV. Sorted afterwards, those with a face that is said to be made neutral by a partly filled plane, or with a warning of a field, did no better than predicting no change, and those with a gap of over 6 eV were about 1.2 eV off. The work and the dipole are unchecked. About a fifth of the library was added after this comparison: most of its magnets, ordered alloys and semimetals, every crystal of over 24 atoms, and those with Pr, Nd or a noble gas.", "properties": {"valence offset": {"bar": "missed, with a mean error in a change of 0.92 eV, against a bar of 0.35 and 1.76 for predicting no change", "least_change_taken_as_resolved": "0.95 eV"}, "conduction offset": {"bar": "missed, with a mean error in a change of 0.70 eV, against a bar of 0.35 and 1.42 for predicting no change", "least_change_taken_as_resolved": "0.95 eV"}}}, "known_limit": "Our DFT code often warns that a k-mesh, which is shifted off Γ, lacks the crystal's symmetry. For 107 bulk crystals with that warning, the HSE06 gaps were within 0.1 eV of VASP's. Its effect on the slabs is untested.", "warnings": ["Under this face, InGaSb₂'s ordered cell has planes with unlike shares of In and Ga, where a random alloy's are alike. So its bare levels and the values belong to this ordering and ending, and needn't be the alloy's.", "InGaSb₂ is a small ordered cell, which stands for a crystal whose mixed atoms are usually disordered. Its gap and band edges may differ from a random one's by a few tenths of an eV.", "Nothing tests how far the two crystals would react in time, or whether this interface could be grown. Other faces, endings or oxygen contents can give very different values."], "caution": "Some of these results are doubtful; see the notes after them.", "substrate": {"formula": "GaP", "space_group": "F-43m", "lattice_lengths_A": [5.434, 5.434, 5.434], "face": "(110)", "cells_in_the_ending": 1, "outer_planes_before_relaxing": "GaP, GaP at 1.9 Å", "on_the_relaxed_bare_face": "each element's outermost atom lies at a depth of 0.0 Å for P and 0.6 Å for Ga", "hse06_gap_eV": 2.21, "r2scan_rvv10_gap_without_spin_orbit_coupling_eV": 1.79, "spin_orbit_coupling_included": true, "bare_ionisation_energy_eV": 5.75, "bare_electron_affinity_eV": 3.53}, "film": {"formula": "InGaSb2", "space_group": "P-4m2", "lattice_lengths_A": [4.445, 4.445, 6.388], "face": "(100)", "cells_in_the_ending": 1, "outer_planes_before_relaxing": "InSb, GaSb at 2.2 Å", "on_the_relaxed_bare_face": "each element's outermost atom lies at a depth of 0.0 Å for Sb, 0.7 Å for In and 2.4 Å for Ga", "note": "The lattice lengths are the unstrained crystal's, and the bare levels the strained film's.", "hse06_gap_eV": 0.11, "r2scan_rvv10_gap_without_spin_orbit_coupling_eV": 0.06, "spin_orbit_coupling_included": true, "bare_ionisation_energy_eV": 4.4, "bare_electron_affinity_eV": 4.29}, "fit": "3 cells of InGaSb₂(100) on 4 of GaP(110), with [011] along [1-10], in 83.5 Å² and 140 atoms; the film is strained by −0.2% and −1.8% in the plane and +0.9% along its normal", "values": {"valence_offset_eV": 0.95, "conduction_offset_eV": -1.15, "work_of_separation_J_per_m2": 0.72, "shortest_distance_across_A": 2.55, "interface_dipole_eV": -0.4, "alignment": "straddling (type I), with the lower conduction edge in InGaSb₂ and the higher valence edge in InGaSb₂"}, "standard_errors": {"valence_offset_eV": 0.01, "conduction_offset_eV": 0.01, "interface_dipole_eV": 0.09, "shortest_distance_across_A": 0.07}, "definitions": {"valence_offset_eV": "The film's valence edge less the substrate's.", "conduction_offset_eV": "The film's conduction edge less the substrate's.", "work_of_separation_J_per_m2": "The energy to part the interface into two relaxed slabs, with the film still strained.", "shortest_distance_across_A": "The shortest distance between an atom of the substrate and one of the film.", "interface_dipole_eV": "How far joining raises the film's levels against the substrate's, from where a common vacuum level puts them.", "standard_errors": "Rough allowances for tied endings, a field in a slab, charge in r²SCAN's bands or a semimetal's gap on the k-mesh. They aren't statistical, and leave out the method's own error."}, "search": ["the learned potential PET-MAD, with D3's dispersion, relaxed 32 placings of 2 pairs of endings, and has a work of separation of 0.69 J/m² for this one", "GaP ends, before relaxing and in one cell of its face, in GaP, GaP at 1.9 Å", "InGaSb₂ ends, before relaxing and in one cell of its face, in InSb, GaSb at 2.2 Å", "InGaSb₂'s indices are on its ordered cell's axes, and its (100) is the (110) face of its parent zincblende"], "other_endings": ["in the same DFT with InGaSb₂ ending in GaSb, InSb at 2.2 Å, which ranks 0.01 J/m² behind: valence offset +0.97 eV, conduction offset −1.13 eV, dipole −0.21 eV and work of separation 0.71 J/m², with a bare ionisation energy of 4.56 eV for InGaSb₂ and Ga–P nearest across (its joined cell's furthest atom, of Ga, moved 0.95 Å)", "another pair of endings ties with the first, in this ranking or in the potential's alone, so its values could have come first"], "bonding": "shortest distance across 2.55 Å (In–P, the film's atom first); contacts within 1.17 times their covalent radii and 0.7 Å of both atoms' shortest: In–P 2.4 per nm² at 2.55–2.82 Å, Sb–P 1.2 per nm² at 2.57 Å, In–Ga 2.4 per nm² at 2.61–3.05 Å, Sb–Ga 2.4 per nm² at 2.70 Å", "structure": {"cell_A": [[7.685, 0.0, 0.0], [0.0, 10.869, 0.0], [0.0, 0.0, 53.76]], "symbols": "Ga P Ga P Ga P Ga P Ga P Ga P Ga P Ga P Ga P Ga P Ga P Ga P Ga P Ga P Ga P Ga P Ga P Ga P Ga P Ga P Ga P Ga P Ga P Ga P Ga P Ga P Ga P Ga P Ga P Ga P Ga P Ga P Ga P Ga P Ga P Ga P Ga P Ga P Ga P Ga P Ga Sb In Sb Ga Sb In Sb Ga Sb In Sb Ga Sb In Sb Ga Sb In Sb Ga Sb In Sb Ga Sb In Sb Ga Sb In Sb Ga Sb In Sb Ga Sb In Sb Ga Sb In Sb Ga Sb In Sb Ga Sb In Sb Ga Sb In Sb Ga Sb In Sb", "substrate_atoms": 80, "positions_from_the_learned_potential_A": [[1.92, 2.34, 7.34], [7.68, 1.2, 6.74], [7.68, 0.0, 8.79], [1.92, 4.08, 8.88], [1.92, 2.7, 10.81], [7.68, 1.34, 10.77], [0.0, 0.0, 12.71], [1.92, 4.08, 12.71], [1.92, 2.72, 14.63], [0.0, 1.36, 14.63], [0.0, 0.0, 16.55], [1.92, 4.08, 16.55], [1.92, 2.72, 18.47], [0.0, 1.36, 18.47], [0.03, 10.83, 20.38], [1.91, 4.08, 20.41], [1.9, 2.74, 22.36], [0.04, 1.29, 22.31], [7.63, 0.04, 24.33], [1.88, 4.04, 24.38], [1.92, 7.77, 7.34], [7.68, 6.64, 6.74], [7.68, 5.44, 8.79], [1.92, 9.51, 8.88], [1.92, 8.14, 10.81], [7.68, 6.77, 10.77], [0.0, 5.43, 12.71], [1.92, 9.51, 12.71], [1.92, 8.15, 14.63], [0.0, 6.79, 14.63], [0.0, 5.43, 16.55], [1.92, 9.51, 16.55], [1.92, 8.15, 18.47], [0.0, 6.79, 18.47], [7.68, 5.44, 20.34], [1.94, 9.46, 20.43], [1.97, 8.11, 22.4], [7.66, 6.91, 22.22], [0.01, 5.12, 23.6], [1.9, 9.55, 24.29], [5.76, 2.34, 7.34], [3.84, 1.2, 6.74], [3.84, 0.0, 8.79], [5.76, 4.08, 8.88], [5.77, 2.7, 10.81], [3.84, 1.34, 10.77], [3.84, 0.0, 12.71], [5.76, 4.08, 12.71], [5.76, 2.72, 14.63], [3.84, 1.36, 14.63], [3.84, 0.0, 16.55], [5.76, 4.08, 16.55], [5.76, 2.72, 18.47], [3.84, 1.36, 18.47], [3.82, 10.86, 20.36], [5.76, 4.09, 20.35], [5.81, 2.61, 22.15], [3.82, 1.39, 22.21], [3.8, 0.15, 24.16], [5.84, 3.84, 24.08], [5.76, 7.77, 7.34], [3.84, 6.64, 6.74], [3.84, 5.44, 8.79], [5.76, 9.51, 8.88], [5.77, 8.14, 10.81], [3.84, 6.77, 10.77], [3.84, 5.43, 12.71], [5.76, 9.51, 12.71], [5.76, 8.15, 14.63], [3.84, 6.79, 14.63], [3.84, 5.43, 16.55], [5.76, 9.51, 16.55], [5.76, 8.15, 18.47], [3.84, 6.79, 18.47], [3.84, 5.46, 20.42], [5.75, 9.52, 20.39], [5.7, 8.21, 22.35], [3.86, 6.75, 22.43], [3.94, 5.22, 24.27], [5.69, 9.58, 24.26], [0.96, 7.95, 46.14], [6.41, 9.08, 47.02], [5.24, 8.25, 44.56], [2.56, 9.07, 44.38], [1.33, 8.21, 42.2], [6.54, 9.17, 42.21], [5.18, 8.21, 39.96], [2.52, 9.04, 39.96], [1.33, 8.21, 37.72], [6.54, 9.17, 37.72], [5.18, 8.21, 35.48], [2.52, 9.04, 35.47], [1.33, 8.21, 33.23], [6.54, 9.17, 33.24], [5.12, 8.21, 31.04], [2.46, 9.01, 30.93], [1.21, 8.04, 28.73], [6.51, 9.17, 28.82], [5.19, 8.45, 26.49], [2.53, 9.25, 26.77], [3.53, 4.33, 46.14], [1.29, 5.46, 47.02], [0.12, 4.63, 44.56], [5.12, 5.45, 44.38], [3.9, 4.58, 42.2], [1.42, 5.55, 42.21], [0.05, 4.59, 39.96], [5.08, 5.42, 39.96], [3.9, 4.58, 37.72], [1.42, 5.55, 37.72], [0.05, 4.59, 35.48], [5.08, 5.42, 35.47], [3.9, 4.58, 33.23], [1.42, 5.55, 33.24], [0.08, 4.62, 30.95], [5.09, 5.44, 31.05], [3.84, 4.72, 28.85], [1.29, 5.4, 28.54], [7.37, 4.08, 26.42], [5.02, 5.7, 26.69], [6.09, 0.71, 46.14], [3.85, 1.84, 47.02], [2.68, 1.01, 44.56], [7.68, 1.83, 44.38], [6.46, 0.96, 42.2], [3.98, 1.93, 42.21], [2.62, 0.97, 39.96], [7.64, 1.8, 39.96], [6.46, 0.96, 37.72], [3.98, 1.93, 37.72], [2.62, 0.97, 35.48], [7.64, 1.8, 35.47], [6.46, 0.96, 33.23], [3.98, 1.93, 33.24], [2.7, 0.95, 30.93], [0.05, 1.83, 31.06], [6.6, 0.92, 28.87], [4.18, 2.07, 28.81], [3.09, 1.26, 26.42], [0.26, 1.4, 26.65]], "relaxed_positions_A": [[1.92, 2.34, 7.34], [7.68, 1.2, 6.74], [7.68, 0.0, 8.79], [1.92, 4.08, 8.88], [1.92, 2.7, 10.81], [7.68, 1.34, 10.77], [0.0, 0.0, 12.71], [1.92, 4.08, 12.71], [1.92, 2.72, 14.63], [0.0, 1.36, 14.63], [0.0, 0.0, 16.55], [1.92, 4.08, 16.55], [1.92, 2.72, 18.47], [0.0, 1.36, 18.47], [0.03, 10.83, 20.39], [1.91, 4.08, 20.41], [1.9, 2.74, 22.36], [0.05, 1.29, 22.32], [7.63, 0.05, 24.35], [1.91, 4.01, 24.39], [1.92, 7.77, 7.34], [7.68, 6.64, 6.74], [7.68, 5.44, 8.79], [1.92, 9.51, 8.88], [1.92, 8.14, 10.81], [7.68, 6.77, 10.77], [0.0, 5.43, 12.71], [1.92, 9.51, 12.71], [1.92, 8.15, 14.63], [0.0, 6.79, 14.63], [0.0, 5.43, 16.55], [1.92, 9.51, 16.55], [1.92, 8.15, 18.47], [0.0, 6.79, 18.47], [7.68, 5.44, 20.35], [1.94, 9.46, 20.43], [1.97, 8.13, 22.41], [7.66, 6.9, 22.24], [0.02, 5.1, 23.61], [1.9, 9.56, 24.31], [5.76, 2.34, 7.34], [3.84, 1.2, 6.74], [3.84, 0.0, 8.79], [5.76, 4.08, 8.88], [5.77, 2.7, 10.81], [3.84, 1.34, 10.77], [3.84, 0.0, 12.71], [5.76, 4.08, 12.71], [5.76, 2.72, 14.63], [3.84, 1.36, 14.63], [3.84, 0.0, 16.55], [5.76, 4.08, 16.55], [5.76, 2.72, 18.47], [3.84, 1.36, 18.47], [3.82, 10.85, 20.36], [5.76, 4.09, 20.35], [5.82, 2.62, 22.16], [3.83, 1.39, 22.22], [3.8, 0.17, 24.18], [5.85, 3.84, 24.1], [5.76, 7.77, 7.34], [3.84, 6.64, 6.74], [3.84, 5.44, 8.79], [5.76, 9.51, 8.88], [5.77, 8.14, 10.81], [3.84, 6.77, 10.77], [3.84, 5.43, 12.71], [5.76, 9.51, 12.71], [5.76, 8.15, 14.63], [3.84, 6.79, 14.63], [3.84, 5.43, 16.55], [5.76, 9.51, 16.55], [5.76, 8.15, 18.47], [3.84, 6.79, 18.47], [3.84, 5.46, 20.43], [5.76, 9.51, 20.4], [5.7, 8.21, 22.37], [3.86, 6.75, 22.44], [3.94, 5.21, 24.26], [5.69, 9.6, 24.28], [0.97, 7.94, 46.15], [6.41, 9.07, 47.03], [5.25, 8.24, 44.57], [2.56, 9.06, 44.39], [1.34, 8.19, 42.21], [6.54, 9.16, 42.22], [5.18, 8.2, 39.98], [2.52, 9.03, 39.97], [1.34, 8.19, 37.73], [6.54, 9.16, 37.73], [5.18, 8.2, 35.49], [2.52, 9.03, 35.48], [1.34, 8.19, 33.24], [6.54, 9.16, 33.25], [5.11, 8.2, 31.05], [2.45, 9.01, 30.94], [1.2, 8.03, 28.76], [6.5, 9.17, 28.84], [5.19, 8.45, 26.51], [2.52, 9.24, 26.79], [3.53, 4.31, 46.15], [1.29, 5.45, 47.03], [0.12, 4.61, 44.57], [5.12, 5.43, 44.39], [3.9, 4.57, 42.21], [1.42, 5.53, 42.22], [0.06, 4.57, 39.98], [5.08, 5.41, 39.97], [3.9, 4.57, 37.73], [1.42, 5.53, 37.73], [0.06, 4.57, 35.49], [5.08, 5.41, 35.48], [3.9, 4.57, 33.24], [1.42, 5.53, 33.25], [0.08, 4.61, 30.96], [5.09, 5.44, 31.07], [3.83, 4.71, 28.88], [1.29, 5.39, 28.56], [7.33, 4.1, 26.47], [4.98, 5.7, 26.7], [6.09, 0.69, 46.15], [3.85, 1.82, 47.03], [2.68, 0.99, 44.57], [7.69, 1.81, 44.39], [6.46, 0.95, 42.21], [3.98, 1.91, 42.22], [2.62, 0.95, 39.98], [7.64, 1.78, 39.97], [6.46, 0.95, 37.73], [3.98, 1.91, 37.73], [2.62, 0.95, 35.49], [7.64, 1.78, 35.48], [6.46, 0.95, 33.24], [3.98, 1.91, 33.25], [2.7, 0.95, 30.94], [0.06, 1.82, 31.08], [6.61, 0.92, 28.9], [4.19, 2.06, 28.82], [3.07, 1.27, 26.43], [0.24, 1.43, 26.65]], "largest_force_eV_per_A": 0.029}, "notes_on_the_results": {"warnings": ["r²SCAN inverts InGaSb₂'s bands, at least with spin–orbit coupling, so its shifts are those of its p and s levels at Γ, which were told apart once beforehand. Its edges are less sure for that."]}, "run_times": ["structure search with the learned potential PET-MAD and D3 (140 atoms): 238 s on 16 vCPUs (Intel Xeon).", "r²SCAN+rVV10 potentials and edges of a bulk crystal in our DFT code, 2 runs (2 to 4 atoms): 3 to 4 s each on 16 vCPUs (AMD EPYC).", "HSE06 band edges of a bulk crystal in our DFT code, 2 runs (2 to 4 atoms): 6 to 8 s each on 16 vCPUs (AMD EPYC, Intel Xeon).", "r²SCAN+rVV10 relaxation of a slab in our DFT code, 5 runs (60 to 140 atoms): 41 to 214 s each on 16 vCPUs (AMD EPYC, Intel Xeon).", "r²SCAN+rVV10 single point of a slab in our DFT code, 5 runs (60 to 140 atoms): 54 to 220 s each on 16 vCPUs (AMD EPYC)."]}